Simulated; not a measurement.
{"material": "I4/mmm Bi₂O₂Se(103) on P-4m2 AlGaAs₂(100) [zincblende (110)]", "family": "junctions of semiconductors and insulators", "design": {"substrate": "AlGaAs2", "film": "Bi2O2Se", "fit": 1}, "method": "One abrupt interface between two stoichiometric slabs in vacuum, at 0 K, with the film strained to the substrate. Indices are on the axes of each space group's standard setting. Each crystal was relaxed beforehand in r²SCAN+rVV10 in VASP. The learned potential PET-MAD ranked its faces and endings, and with D3 chose the arrangement, and but for magnetic metals and some other magnets set the film's thinning and inner displacements and each slab's far face, which DFT holds as they are. r²SCAN+rVV10 in our DFT code (PAW, 480 eV, dipole correction) relaxed up to 6 Å on each side of the interface, and the same atoms of each slab alone, for up to three pairs of endings. The values are those of the pair with the highest work of separation less the cost of its two cuts, which is the potential's less what the bare slabs gain in DFT. Band edges are those of the unstrained bulk crystals in HSE06, plus any spin–orbit shift, lined up by the atoms' potentials in each slab's middle, and followed to the interface along any field there. The spin–orbit shifts of Bi₂O₂Se are HSE06's own, on that build. They're how far the whole zone's edges move, against the mean potential, when the coupling is turned on. The spin–orbit shifts of AlGaAs₂ are from r²SCAN in VASP.", "check_against_measurements": {"summary": "The valence offsets were compared with published measurements on 103 pairs, whatever face was measured, and the conduction offsets on 40, many of them derived from measured gaps. They were 0.91 and 0.93 eV off (root mean square). Half of the valence offsets were within 0.38 eV, but 19 missed by over 1 eV, and the worst by 3.9 eV. Sorted afterwards, those with a face that is said to be made neutral by a partly filled plane, or with a warning of a field, did no better than predicting no change, and those with a gap of over 6 eV were about 1.2 eV off. The work and the dipole are unchecked. About a fifth of the library was added after this comparison: most of its magnets, ordered alloys and semimetals, every crystal of over 24 atoms, and those with Pr, Nd or a noble gas.", "properties": {"valence offset": {"bar": "missed, with a mean error in a change of 0.92 eV, against a bar of 0.35 and 1.76 for predicting no change", "least_change_taken_as_resolved": "0.95 eV"}, "conduction offset": {"bar": "missed, with a mean error in a change of 0.70 eV, against a bar of 0.35 and 1.42 for predicting no change", "least_change_taken_as_resolved": "0.95 eV"}}}, "known_limit": "Our DFT code often warns that a k-mesh, which is shifted off Γ, lacks the crystal's symmetry. For 107 bulk crystals with that warning, the HSE06 gaps were within 0.1 eV of VASP's. Its effect on the slabs is untested.", "warnings": ["Under this face, AlGaAs₂'s ordered cell has planes with unlike shares of Ga and Al, where a random alloy's are alike. So its bare levels and the values belong to this ordering and ending, and needn't be the alloy's.", "AlGaAs₂ is a small ordered cell, which stands for a crystal whose mixed atoms are usually disordered. Its gap and band edges may differ from a random one's by a few tenths of an eV.", "Nothing tests how far the two crystals would react in time, or whether this interface could be grown. Other faces, endings or oxygen contents can give very different values."], "caution": "Some of these results are doubtful; see the notes after them.", "substrate": {"formula": "AlGaAs2", "space_group": "P-4m2", "lattice_lengths_A": [3.996, 3.996, 5.672], "face": "(100)", "cells_in_the_ending": 1, "outer_planes_before_relaxing": "AlAs, GaAs at 2.0 Å", "on_the_relaxed_bare_face": "each element's outermost atom lies at a depth of 0.0 Å for As, 0.7 Å for Al and 2.2 Å for Ga", "hse06_gap_eV": 1.75, "r2scan_rvv10_gap_without_spin_orbit_coupling_eV": 1.46, "spin_orbit_coupling_included": true, "bare_ionisation_energy_eV": 5.41, "bare_electron_affinity_eV": 3.67}, "film": {"formula": "Bi2O2Se", "space_group": "I4/mmm", "lattice_lengths_A": [3.884, 3.884, 12.224], "face": "(103)", "cells_in_the_ending": 1, "outer_planes_before_relaxing": "O, BiSe at 0.6 Å, Bi at 0.9 Å, O at 1.4 Å", "on_the_relaxed_bare_face": "each element's outermost atom lies at a depth of 0.0 Å for O, 0.5 Å for Bi and 0.8 Å for Se", "note": "The lattice lengths are the unstrained crystal's, and the bare levels the strained film's.", "hse06_gap_eV": 0.86, "r2scan_rvv10_gap_without_spin_orbit_coupling_eV": 0.85, "spin_orbit_coupling_included": true, "bare_ionisation_energy_eV": 5.45, "bare_electron_affinity_eV": 4.59}, "fit": "2 cells of Bi₂O₂Se(103) on 3 of AlGaAs₂(100), with [010] along [010], in 68.0 Å² and 152 atoms; the film is strained by +2.9% and +0.8% in the plane and −1.5% along its normal", "values": {"valence_offset_eV": -0.67, "conduction_offset_eV": -1.57, "work_of_separation_J_per_m2": 1.22, "shortest_distance_across_A": 1.73, "interface_dipole_eV": -0.64, "alignment": "staggered (type II), with the lower conduction edge in Bi₂O₂Se and the higher valence edge in AlGaAs₂"}, "standard_errors": {}, "definitions": {"valence_offset_eV": "The film's valence edge less the substrate's.", "conduction_offset_eV": "The film's conduction edge less the substrate's.", "work_of_separation_J_per_m2": "The energy to part the interface into two relaxed slabs, with the film still strained.", "shortest_distance_across_A": "The shortest distance between an atom of the substrate and one of the film.", "interface_dipole_eV": "How far joining raises the film's levels against the substrate's, from where a common vacuum level puts them."}, "search": ["the learned potential PET-MAD, with D3's dispersion, relaxed 32 placings of 2 pairs of endings, and has a work of separation of 1.23 J/m² for this one", "AlGaAs₂ ends, before relaxing and in one cell of its face, in AlAs, GaAs at 2.0 Å", "Bi₂O₂Se ends, before relaxing and in one cell of its face, in O, BiSe at 0.6 Å, Bi at 0.9 Å, O at 1.4 Å", "AlGaAs₂'s indices are on its ordered cell's axes, and its (100) is the (110) face of its parent zincblende"], "other_endings": ["in the same DFT with AlGaAs₂ ending in GaAs, AlAs at 2.0 Å, which ranks 0.58 J/m² behind: valence offset −0.52 eV, conduction offset −1.41 eV, dipole −0.58 eV and work of separation 0.64 J/m², with a bare ionisation energy of 5.51 eV for AlGaAs₂ and O–Ga nearest across (its joined cell's furthest atom, of Ga, moved 0.77 Å)"], "bonding": "shortest distance across 1.73 Å (O–Al, the film's atom first); contacts within 1.17 times their covalent radii and 0.7 Å of both atoms' shortest: O–Al 2.9 per nm² at 1.73–1.83 Å, Se–Al 1.5 per nm² at 2.49 Å, Bi–As 2.9 per nm² at 2.92–2.95 Å", "structure": {"cell_A": [[3.996, 0.0, 0.0], [0.0, 17.016, 0.0], [0.0, 0.0, 60.48]], "symbols": "Ga As Al As Ga As Al As Ga As Al As Ga As Al As Ga As Al As Ga As Al As Ga As Al As Ga As Al As Ga As Al As Ga As Al As Ga As Al As Ga As Al As Ga As Al As Ga As Al As Ga As Al As Ga As Al As Ga As Al As Ga As Al As O Bi Se Bi O O Bi Se Bi O O Bi Se Bi O O Bi Se Bi O O Bi Se Bi O O Bi Se Bi O O Bi Se Bi O O Bi Se Bi O O Bi Se Bi O O Bi Se Bi O O Bi Se Bi O O Bi Se Bi O O Bi Se Bi O O Bi Se Bi O O Bi Se Bi O O Bi Se Bi O", "substrate_atoms": 72, "positions_from_the_learned_potential_A": [[3.99, 16.6, 8.44], [1.99, 4.08, 7.75], [2.0, 2.85, 9.88], [3.99, 1.43, 9.99], [0.0, 17.0, 11.99], [2.0, 4.22, 11.95], [2.0, 2.84, 13.97], [0.0, 1.42, 13.97], [0.0, 0.0, 15.97], [2.0, 4.25, 15.97], [2.0, 2.84, 17.97], [0.0, 1.42, 17.97], [0.0, 0.0, 19.96], [2.0, 4.25, 19.96], [2.0, 2.84, 21.96], [0.0, 1.42, 21.96], [0.0, 0.0, 23.96], [2.0, 4.25, 23.96], [2.0, 2.87, 26.0], [0.0, 1.46, 25.97], [0.02, 0.03, 28.0], [2.03, 4.3, 28.02], [2.06, 2.79, 29.97], [0.06, 1.4, 30.03], [3.99, 5.25, 8.44], [1.99, 9.75, 7.75], [2.0, 8.52, 9.88], [3.99, 7.1, 9.99], [0.0, 5.65, 11.99], [2.0, 9.89, 11.95], [2.0, 8.51, 13.97], [0.0, 7.09, 13.97], [0.0, 5.67, 15.97], [2.0, 9.92, 15.97], [2.0, 8.51, 17.97], [0.0, 7.09, 17.97], [0.0, 5.67, 19.96], [2.0, 9.92, 19.96], [2.0, 8.51, 21.96], [0.0, 7.09, 21.96], [0.0, 5.67, 23.96], [2.0, 9.92, 23.96], [1.99, 8.47, 25.93], [3.99, 7.08, 25.96], [0.03, 5.71, 28.02], [1.97, 9.84, 27.94], [2.04, 8.46, 29.97], [0.04, 7.03, 30.12], [3.99, 10.93, 8.44], [1.99, 15.43, 7.75], [2.0, 14.19, 9.88], [3.99, 12.78, 9.99], [0.0, 11.33, 11.99], [2.0, 15.56, 11.95], [2.0, 14.18, 13.97], [0.0, 12.76, 13.97], [0.0, 11.34, 15.97], [2.0, 15.59, 15.97], [2.0, 14.18, 17.97], [0.0, 12.76, 17.97], [0.0, 11.34, 19.96], [2.0, 15.59, 19.96], [2.0, 14.18, 21.96], [0.0, 12.76, 21.96], [0.0, 11.34, 23.96], [2.0, 15.59, 23.96], [2.0, 14.16, 25.92], [3.99, 12.74, 25.96], [3.96, 11.24, 27.91], [2.01, 15.63, 27.83], [1.84, 14.02, 29.61], [3.88, 12.64, 29.86], [3.98, 6.66, 52.73], [3.98, 4.52, 52.22], [2.12, 1.9, 51.93], [1.69, 7.58, 51.88], [2.01, 5.34, 51.44], [0.06, 4.14, 50.03], [0.03, 1.87, 49.66], [0.26, 7.63, 49.4], [2.01, 4.95, 49.1], [2.09, 2.77, 48.65], [0.11, 1.4, 47.27], [2.11, 7.67, 46.77], [0.11, 4.95, 46.6], [2.11, 2.3, 46.42], [2.11, 0.03, 45.92], [2.1, 7.21, 44.5], [2.11, 4.97, 44.0], [0.11, 2.25, 43.83], [0.11, 8.11, 43.65], [0.11, 5.84, 43.15], [2.1, 4.51, 41.73], [2.11, 2.27, 41.23], [2.1, 8.05, 41.06], [0.11, 5.41, 40.88], [0.11, 3.14, 40.38], [2.1, 1.81, 38.96], [0.11, 8.07, 38.46], [2.1, 5.35, 38.29], [0.11, 2.71, 38.1], [0.11, 0.44, 37.61], [0.1, 7.7, 36.13], [0.03, 5.44, 35.52], [2.19, 2.95, 35.29], [0.11, 16.89, 35.41], [2.1, 6.38, 34.63], [0.06, 4.96, 33.24], [3.76, 2.54, 32.89], [2.09, 0.23, 33.12], [2.07, 5.72, 32.39], [2.16, 3.6, 31.61], [1.99, 15.17, 52.73], [1.98, 13.02, 52.22], [0.12, 10.41, 51.93], [3.69, 16.09, 51.88], [0.01, 13.85, 51.44], [2.06, 12.64, 50.03], [2.03, 10.37, 49.66], [2.26, 16.13, 49.4], [0.02, 13.46, 49.1], [0.09, 11.28, 48.65], [2.1, 9.91, 47.27], [0.11, 16.18, 46.77], [2.1, 13.46, 46.6], [0.11, 10.81, 46.42], [0.11, 8.54, 45.92], [0.11, 15.72, 44.5], [0.11, 13.48, 44.0], [2.1, 10.75, 43.83], [2.11, 16.61, 43.65], [2.11, 14.35, 43.15], [0.11, 13.01, 41.73], [0.11, 10.77, 41.23], [0.11, 16.56, 41.06], [2.11, 13.91, 40.88], [2.11, 11.65, 40.38], [0.11, 10.31, 38.96], [2.11, 16.58, 38.46], [0.11, 13.86, 38.29], [2.11, 11.21, 38.1], [2.11, 8.95, 37.61], [2.12, 16.05, 36.24], [2.13, 13.81, 35.53], [0.15, 11.06, 35.52], [2.1, 8.63, 35.39], [0.1, 14.76, 34.83], [2.23, 13.27, 33.33], [0.49, 11.69, 32.63], [2.31, 9.65, 32.13], [3.39, 14.97, 32.29], [1.71, 15.0, 31.03]], "relaxed_positions_A": [[3.99, 16.6, 8.44], [1.99, 4.08, 7.75], [2.0, 2.85, 9.88], [3.99, 1.43, 9.99], [0.0, 17.0, 11.99], [2.0, 4.22, 11.95], [2.0, 2.84, 13.97], [0.0, 1.42, 13.97], [0.0, 0.0, 15.97], [2.0, 4.25, 15.97], [2.0, 2.84, 17.97], [0.0, 1.42, 17.97], [0.0, 0.0, 19.96], [2.0, 4.25, 19.96], [2.0, 2.84, 21.96], [0.0, 1.42, 21.96], [0.0, 0.0, 23.96], [2.0, 4.25, 23.96], [2.0, 2.87, 26.0], [-0.0, 1.44, 25.99], [-0.01, -0.01, 27.99], [2.03, 4.34, 27.99], [2.07, 2.86, 29.93], [0.07, 1.47, 29.99], [3.99, 5.25, 8.44], [1.99, 9.75, 7.75], [2.0, 8.52, 9.88], [3.99, 7.1, 9.99], [0.0, 5.65, 11.99], [2.0, 9.89, 11.95], [2.0, 8.51, 13.97], [0.0, 7.09, 13.97], [0.0, 5.67, 15.97], [2.0, 9.92, 15.97], [2.0, 8.51, 17.97], [0.0, 7.09, 17.97], [0.0, 5.67, 19.96], [2.0, 9.92, 19.96], [2.0, 8.51, 21.96], [0.0, 7.09, 21.96], [0.0, 5.67, 23.96], [2.0, 9.92, 23.96], [1.99, 8.47, 25.93], [3.99, 7.09, 25.96], [0.04, 5.74, 28.01], [1.97, 9.84, 27.96], [2.07, 8.44, 29.97], [0.06, 7.01, 30.13], [3.99, 10.93, 8.44], [1.99, 15.43, 7.75], [2.0, 14.19, 9.88], [3.99, 12.78, 9.99], [0.0, 11.33, 11.99], [2.0, 15.56, 11.95], [2.0, 14.18, 13.97], [0.0, 12.76, 13.97], [0.0, 11.34, 15.97], [2.0, 15.59, 15.97], [2.0, 14.18, 17.97], [0.0, 12.76, 17.97], [0.0, 11.34, 19.96], [2.0, 15.59, 19.96], [2.0, 14.18, 21.96], [0.0, 12.76, 21.96], [0.0, 11.34, 23.96], [2.0, 15.59, 23.96], [2.0, 14.16, 25.92], [3.99, 12.74, 25.97], [3.95, 11.23, 27.91], [1.98, 15.6, 27.87], [1.81, 14.0, 29.68], [3.83, 12.61, 29.91], [4.02, 6.62, 52.8], [4.01, 4.47, 52.28], [2.15, 1.86, 51.99], [1.72, 7.54, 51.94], [2.05, 5.3, 51.5], [0.09, 4.09, 50.1], [0.07, 1.82, 49.72], [0.3, 7.58, 49.46], [2.05, 4.91, 49.16], [2.12, 2.73, 48.71], [0.14, 1.36, 47.33], [2.14, 7.62, 46.83], [0.14, 4.9, 46.66], [2.14, 2.26, 46.48], [2.14, -0.01, 45.98], [2.14, 7.16, 44.56], [2.14, 4.92, 44.06], [0.14, 2.2, 43.89], [0.14, 8.06, 43.71], [0.14, 5.8, 43.21], [2.14, 4.46, 41.79], [2.14, 2.22, 41.29], [2.14, 8.01, 41.12], [0.14, 5.36, 40.94], [0.14, 3.1, 40.44], [2.14, 1.76, 39.02], [0.15, 8.03, 38.52], [2.14, 5.31, 38.35], [0.14, 2.66, 38.17], [0.14, 0.4, 37.67], [0.12, 7.67, 36.21], [0.0, 5.32, 35.53], [2.24, 2.91, 35.41], [0.15, 16.92, 35.47], [2.15, 6.34, 34.67], [0.09, 4.92, 33.27], [3.83, 2.42, 32.74], [2.11, 0.24, 33.15], [2.1, 5.68, 32.44], [2.17, 3.57, 31.61], [2.02, 15.13, 52.8], [2.01, 12.98, 52.28], [0.16, 10.36, 51.99], [3.72, 16.05, 51.94], [0.05, 13.81, 51.5], [2.09, 12.6, 50.1], [2.06, 10.33, 49.72], [2.29, 16.09, 49.46], [0.05, 13.42, 49.16], [0.13, 11.24, 48.71], [2.14, 9.86, 47.33], [0.15, 16.13, 46.83], [2.14, 13.41, 46.66], [0.14, 10.76, 46.48], [0.14, 8.5, 45.98], [0.14, 15.67, 44.56], [0.15, 13.43, 44.06], [2.14, 10.71, 43.89], [2.14, 16.57, 43.71], [2.14, 14.3, 43.21], [0.14, 12.97, 41.79], [0.15, 10.73, 41.29], [0.14, 16.52, 41.12], [2.14, 13.87, 40.94], [2.14, 11.6, 40.44], [0.14, 10.27, 39.02], [2.14, 16.54, 38.52], [0.14, 13.82, 38.35], [2.14, 11.17, 38.17], [2.14, 8.9, 37.67], [2.16, 16.06, 36.28], [2.24, 13.8, 35.51], [0.11, 11.06, 35.61], [2.13, 8.55, 35.46], [0.17, 14.79, 34.83], [2.4, 13.26, 33.31], [-0.03, 11.57, 32.66], [2.1, 9.55, 32.2], [3.48, 15.0, 32.28], [1.75, 15.01, 31.08]], "largest_force_eV_per_A": 0.065}, "notes_on_the_results": {"warnings": ["The joined cell has rearranged, moving an atom of O in Bi₂O₂Se by 4.0 Å, and another search could end elsewhere.", "The crystals have begun to react or mix, and the values include that. These atoms have lost at least half of their shortest bonds to their own crystal, and are bonded to the other: 1 Bi of Bi₂O₂Se (from O to As).", "The comparison with measurements had no search of the whole zone, and took every spin–orbit shift from r²SCAN, so it doesn't test how the edges of Bi₂O₂Se are found here."]}, "run_times": ["structure search with the learned potential PET-MAD and D3 (152 atoms): 325 s on 16 vCPUs (AMD EPYC).", "r²SCAN+rVV10 potentials and edges of a bulk crystal in our DFT code, 2 runs (4 to 5 atoms): 5 to 7 s each on 16 vCPUs (AMD EPYC, Intel Xeon).", "HSE06 band edges of a bulk crystal in our DFT code, 2 runs (4 to 5 atoms): 6 to 9 s each on 16 vCPUs (AMD EPYC).", "r²SCAN+rVV10 relaxation of a slab in our DFT code, 5 runs (72 to 152 atoms): 49 to 2,449 s each on 16 vCPUs (AMD EPYC, Intel Xeon).", "r²SCAN+rVV10 single point of a slab in our DFT code, 5 runs (72 to 152 atoms): 98 to 351 s each on 16 vCPUs (AMD EPYC, Intel Xeon).", "HSE06 band edges of AlGaAs₂, at listed points and over the zone, in our DFT code (4 atoms): 11 s on 16 vCPUs (AMD EPYC).", "HSE06 band edges of Bi₂O₂Se, at listed points and over the zone, in our DFT code (5 atoms): 14 s on 16 vCPUs (AMD EPYC).", "HSE06 band edges of Bi₂O₂Se over the zone, without and with spin–orbit coupling, each started from r²SCAN, in our DFT code (5 atoms): 34 s on 16 vCPUs (Intel Xeon)."]}